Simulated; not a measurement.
{"series": "Thermal ALD on Cu(111) with NH3 and then H2", "what_changes": "the metal's precursor", "about": "These values are gathered from the members' own records, and the series may have further members that aren't given here. A pair of members is compared in the methods that have both. The methods disagree on it if two put it in opposite orders, each by more than any stated margin, and it's otherwise too close to tell if one is within that margin. Signs are counted likewise. A percentage is null where the mean size is within the margin. Agreement between methods doesn't show that they're right.", "quantities": [{"quantity": "the lowest temperature at which the film grows, limited or not, in K", "methods_and_checks": ["The model has only the film's own surface and buries free carbon only where a quantity says so, so it can miss the decomposition that ends a real window. It assumes that by-products never return, so that an uphill cycle can run, that a dose of Si or B limits itself, and that just one layer of a compound film can react in a cycle, and mixes freely. It also assumes that H and a co-reactant's own species don't crowd the precursor's, though in DFT's layers they do. Many windows rest on that, so a note gives rev-vdW-DF2's value with shared crowding where it differs. Each cycle has its own list of steps, whose choice can change a carbon-bearing precursor's growth hundreds of times, and decide whether there is any. A full layer can jam, since a step's products need their whole size in it, which can give a false lack of growth. Growth can be very sensitive to those sizes: making one residue 7% smaller cut one cycle's a hundredfold, and giving fragments that differ only in H their own sizes, in place of one, moved some onsets by over 200 K, in several functionals alike. Growth counts as the film's where it's near its composition, the precursor doesn't go on depositing with its residues, and no one foreign solid stays favoured, with over one atom a nm² of its foreign elements on the face, through all the doses (in unlimited growth, the precursor's) of the last cycle, or of most of the last ones where they swing. One usually is after some dose, so a real film may be impure. Growth doesn't count as self-limited where a longer dose of the precursor, or of a co-reactant with Al or Zn, was found to raise the deposit steeply, to several layers. All four functionals put every checked deposition from a halide, a carbonyl or RuO4 too far uphill, by about half of its enthalpy's mean size, so a lack of growth, or etching, may be false even where they agree. This model missed our pass mark against published processes (70% of each outcome right, and temperatures within 50 K, better than guessing their median and 75% in order). So did an earlier version, whose cases guided its changes. It ran at its own doses, on flat faces, and is fitted to no case, but wasn't built blind to any. Growth counted, self-limited or not, at any temperature that the paper tried, unless one foreign solid stayed favoured. The figures are rev-vdW-DF2's. Its new cases are too few for a pass. Of 6 processes that grew the metal, it grew it in 3, but all of those are just old cases with one more dose. In 6 that grew an oxide or a nitride, it grew no metal, but nothing else either. For 7 precursors, its temperatures of decomposition were a mean 219 K from the published ones (42% of the absolute temperature; +162 K with its sign), or 120 K (23%; +40 K) if their carbon can become graphite, against 85 K for guessing their median. Many of the published ones are only upper bounds, and one is disputed. On the old cases, which are no test of the changes, it grew the metal in 19 of the 24 that did (RPBE in 4, and rev-vdW-DF2 in 2 if every adsorbate crowds every other), and wrongly in 3 of the 11 that didn't. It was off by 78 K (16%; +58 K) in 18 lowest reported temperatures of growth, against 47 K for guessing, and by 267 K (50%; +255 K) in 8 of decomposition, or 126 K (24%; +37 K) with graphite, against 86 K. Most of the processes that grew the metal burn the ligands of Ru, Rh or Ir, and none confirms the model's growth from a chloride, or of a silicide or an aluminide. The model also missed our pass mark on published processes for Co, Cu, Ni, Pt, W and four nitrides, with no silicide or aluminide among them. They were listed beforehand, but the model was then changed after runs on closely related cycles, and a few weren't calculated. In rev-vdW-DF2 it grew the metal in 13 of 15 that did (7 if every adsorbate crowds every other, and 4 in RPBE), though two of those were only a Cu precursor's own decomposition. The count stayed at 13 until more of nitrogen's steps were added, which made it 14, but that came after these results had been seen, so the gain is no test. It grew the metal in just 2 of 12 more that had been set aside as poorer tests. It grew a conducting nitride in 2 of 10 that did, and only from 450 °C. Of 28 that gave an oxide, another nitride or nothing, it wrongly grew the conductor in 11 (4 with that crowding), and nothing in 14. With O₂ or O₃ as the only co-reactant, all 12 processes of Co, Cu, Ni and W really gave oxides, but it gave the metal in 7. It was off by a mean 122 K (23% of the absolute temperature; +89 K with its sign) in 11 lowest reported temperatures of growth, most of all on the nitrides, against 79 K for guessing their median. In 11 temperatures of decomposition, many only bounds and none on Cu or Ni, it was off by 264 K (51%; +264 K), or 135 K (26%; +84 K) with graphite, against 66 K."], "members": [{"member": "Cu(P(CH3)3)(acac)", "note": "None up to 923 K in RPBE. Perhaps lower in rev-vdW-DF2 and r²SCAN+rVV10. The cycles already deposit from 323 K in optB88-vdW (solid Cu3N), and only the favouring of that solid keeps this from counting. How much of it would form wasn't calculated. The precursor's carbon has no sink in the model's main runs, so any that stays shuts the face, and limits the growth by assumption. A lack of deposition by the precursor alone, or a window's upper end, is therefore no sign that it's stable. In the other limit, if its carbon can also become graphite with no barrier, which may be too easy, the precursor alone first goes on depositing at 50 °C in rev-vdW-DF2. Only thresholds tell the two apart, so it may still rise in step with the dose.", "rev-vdW-DF2": 323.0, "r²SCAN+rVV10": 323.0, "optB88-vdW": 423.0}, {"member": "Cu(P(CH3)3)Cp", "note": "None up to 923 K in RPBE. Perhaps lower in rev-vdW-DF2 and r²SCAN+rVV10. With shared crowding, 448 K. At 225 °C rev-vdW-DF2 favours solid C after Cu(P(CH3)3)Cp, by 1.22 eV an atom; and C after NH3, by 1.27 eV an atom. The model keeps such atoms on top, for another dose to remove, so a real film may be less pure, or that solid. As the precursor lands, a ligand already lets go of much of its hold on the metal, so its binding includes that, and its first barriers aren't those of the whole molecule. Whether a search finds such a form is partly chance, and can make similar precursors' binding differ by over 2 eV. The precursor's carbon has no sink in the model's main runs, so any that stays shuts the face, and limits the growth by assumption. A lack of deposition by the precursor alone, or a window's upper end, is therefore no sign that it's stable. In the other limit, if its carbon can also become graphite with no barrier, which may be too easy, the precursor alone first goes on depositing at 400 °C in rev-vdW-DF2.", "rev-vdW-DF2": 323.0, "r²SCAN+rVV10": 323.0, "optB88-vdW": 398.0}, {"member": "Cu(acac)2", "note": "None up to 923 K in RPBE. Perhaps lower in rev-vdW-DF2. The cycles already deposit from 398 K in optB88-vdW (solid Cu3N), and only the favouring of that solid keeps this from counting. How much of it would form wasn't calculated. At 275 °C rev-vdW-DF2 favours solid C after NH3, by 1.15 eV an atom. The model keeps such atoms on top, for another dose to remove, so a real film may be less pure, or that solid. As the precursor lands, a ligand already lets go of much of its hold on the metal, so its binding includes that, and its first barriers aren't those of the whole molecule. Whether a search finds such a form is partly chance, and can make similar precursors' binding differ by over 2 eV. The precursor's carbon has no sink in the model's main runs, so any that stays shuts the face, and limits the growth by assumption. A lack of deposition by the precursor alone, or a window's upper end, is therefore no sign that it's stable. In the other limit, if its carbon can also become graphite with no barrier, which may be too easy, the precursor alone first goes on depositing at 450 °C in rev-vdW-DF2.", "rev-vdW-DF2": 323.0, "r²SCAN+rVV10": 348.0, "optB88-vdW": 423.0}, {"member": "Cu(dmap)2", "note": "None up to 923 K in RPBE. Perhaps lower in rev-vdW-DF2, r²SCAN+rVV10 and optB88-vdW. Published ALD with this precursor runs at 80 to 175 °C, so any deposition by itself there, and the unlimited growth that follows from it, are probably false. As the precursor lands, a ligand already lets go of much of its hold on the metal, so its binding includes that, and its first barriers aren't those of the whole molecule. Whether a search finds such a form is partly chance, and can make similar precursors' binding differ by over 2 eV. The precursor's carbon has no sink in the model's main runs, so any that stays shuts the face, and limits the growth by assumption. A lack of deposition by the precursor alone, or a window's upper end, is therefore no sign that it's stable. In the other limit, if its carbon can also become graphite with no barrier, which may be too easy, the precursor alone first goes on depositing at 50 °C in rev-vdW-DF2.", "rev-vdW-DF2": 323.0, "r²SCAN+rVV10": 323.0, "optB88-vdW": 323.0}, {"member": "Cu(hfac)(cod)", "note": "None up to 923 K in RPBE. Perhaps lower in rev-vdW-DF2 and r²SCAN+rVV10. The cycles already deposit from 323 K in optB88-vdW (solid Cu3N), and only the favouring of that solid keeps this from counting. How much of it would form wasn't calculated. As the precursor lands, a ligand already lets go of much of its hold on the metal, so its binding includes that, and its first barriers aren't those of the whole molecule. Whether a search finds such a form is partly chance, and can make similar precursors' binding differ by over 2 eV. The precursor's carbon has no sink in the model's main runs, so any that stays shuts the face, and limits the growth by assumption. A lack of deposition by the precursor alone, or a window's upper end, is therefore no sign that it's stable. In the other limit, if its carbon can also become graphite with no barrier, which may be too easy, the precursor alone first goes on depositing at 50 °C in rev-vdW-DF2. Only thresholds tell the two apart, so it may still rise in step with the dose. ", "rev-vdW-DF2": 323.0, "r²SCAN+rVV10": 323.0, "optB88-vdW": 723.0}, {"member": "Cu(hfac)(vtms)", "note": "None up to 923 K in RPBE. Perhaps lower in rev-vdW-DF2. How much of it would form wasn't calculated. The precursor's carbon has no sink in the model's main runs, so any that stays shuts the face, and limits the growth by assumption. A lack of deposition by the precursor alone, or a window's upper end, is therefore no sign that it's stable. Other residues, or fragments that don't reach bare C, can still shut the face, so that is no sign of stability either. ", "rev-vdW-DF2": 323.0, "optB88-vdW": 723.0}, {"member": "Cu(hfac)2", "note": "None up to 923 K in RPBE. Perhaps lower in rev-vdW-DF2. How much of it would form wasn't calculated. As the precursor lands, a ligand already lets go of much of its hold on the metal, so its binding includes that, and its first barriers aren't those of the whole molecule. Whether a search finds such a form is partly chance, and can make similar precursors' binding differ by over 2 eV. The precursor's carbon has no sink in the model's main runs, so any that stays shuts the face, and limits the growth by assumption. A lack of deposition by the precursor alone, or a window's upper end, is therefore no sign that it's stable. Other residues, or fragments that don't reach bare C, can still shut the face, so that is no sign of stability either. ", "rev-vdW-DF2": 323.0, "r²SCAN+rVV10": 648.0, "optB88-vdW": 723.0}, {"member": "[Cu(Me-amd)]2", "note": "Perhaps lower in rev-vdW-DF2 and r²SCAN+rVV10. With shared crowding, 348 K. How much of it would form wasn't calculated. As the precursor lands, a ligand already lets go of much of its hold on the metal, so its binding includes that, and its first barriers aren't those of the whole molecule. Whether a search finds such a form is partly chance, and can make similar precursors' binding differ by over 2 eV. The precursor's carbon has no sink in the model's main runs, so any that stays shuts the face, and limits the growth by assumption. A lack of deposition by the precursor alone, or a window's upper end, is therefore no sign that it's stable. In the other limit, if its carbon can also become graphite with no barrier, which may be too easy, the precursor alone first goes on depositing at 125 °C in rev-vdW-DF2.", "rev-vdW-DF2": 323.0, "r²SCAN+rVV10": 323.0, "optB88-vdW": 398.0, "RPBE": 698.0}, {"member": "[Cu(iPr-amd)]2", "note": "None up to 923 K in RPBE. Perhaps lower in rev-vdW-DF2, r²SCAN+rVV10 and optB88-vdW. The cycles already deposit from 923 K in RPBE (solid C), and only the favouring of that solid keeps this from counting. How much of it would form wasn't calculated. As the precursor lands, a ligand already lets go of much of its hold on the metal, so its binding includes that, and its first barriers aren't those of the whole molecule. Whether a search finds such a form is partly chance, and can make similar precursors' binding differ by over 2 eV. The precursor's carbon has no sink in the model's main runs, so any that stays shuts the face, and limits the growth by assumption. A lack of deposition by the precursor alone, or a window's upper end, is therefore no sign that it's stable. In the other limit, if its carbon can also become graphite with no barrier, which may be too easy, the precursor alone first goes on depositing at 50 °C in rev-vdW-DF2.", "rev-vdW-DF2": 323.0, "r²SCAN+rVV10": 323.0, "optB88-vdW": 323.0}, {"member": "[CuCl]3", "note": "With shared crowding, 473 K. For this halide the functionals may err downhill. rev-vdW-DF2's enthalpy of 1/4 [CuCl]4(g) → Cu(s) + 1/2 Cl2(g) at 25 °C is 0.72 eV, 28% under ωB97M-V's 1.00 (which uses the metal's measured sublimation), and optB88-vdW's is near it. So their growth, above all by the precursor alone, may be false or begin too cold. In rev-vdW-DF2 CuCl's dose is over 10,000 times its vapour pressure at 50 °C, so it would probably just condense there. The model doesn't let it, so any growth there may be false.", "rev-vdW-DF2": 423.0, "r²SCAN+rVV10": 448.0, "optB88-vdW": 423.0, "RPBE": 498.0}, {"member": "[CuI]3", "note": "For this halide the functionals may err downhill. rev-vdW-DF2's enthalpy of 1/4 [CuI]4(g) → Cu(s) + 1/2 I2(g) at 25 °C is 0.16 eV, 62% under ωB97M-V's 0.42 (which uses the metal's measured sublimation), and optB88-vdW's is near it. So their growth, above all by the precursor alone, may be false or begin too cold. In rev-vdW-DF2 CuI's dose is over 10,000 times its vapour pressure at 50 to 175 °C, so it would probably just condense there. The model doesn't let it, so any growth there may be false.", "rev-vdW-DF2": 548.0, "r²SCAN+rVV10": 598.0, "optB88-vdW": 548.0, "RPBE": 548.0}]}, {"quantity": "the lowest temperature at which the precursor by itself goes on depositing its metal, or a carbide, nitride, oxide or phosphide of it, in K", "methods_and_checks": ["The model has only the film's own surface and buries free carbon only where a quantity says so, so it can miss the decomposition that ends a real window. It assumes that by-products never return, so that an uphill cycle can run, that a dose of Si or B limits itself, and that just one layer of a compound film can react in a cycle, and mixes freely. It also assumes that H and a co-reactant's own species don't crowd the precursor's, though in DFT's layers they do. Many windows rest on that, so a note gives rev-vdW-DF2's value with shared crowding where it differs. Each cycle has its own list of steps, whose choice can change a carbon-bearing precursor's growth hundreds of times, and decide whether there is any. A full layer can jam, since a step's products need their whole size in it, which can give a false lack of growth. Growth can be very sensitive to those sizes: making one residue 7% smaller cut one cycle's a hundredfold, and giving fragments that differ only in H their own sizes, in place of one, moved some onsets by over 200 K, in several functionals alike. Growth counts as the film's where it's near its composition, the precursor doesn't go on depositing with its residues, and no one foreign solid stays favoured, with over one atom a nm² of its foreign elements on the face, through all the doses (in unlimited growth, the precursor's) of the last cycle, or of most of the last ones where they swing. One usually is after some dose, so a real film may be impure. Growth doesn't count as self-limited where a longer dose of the precursor, or of a co-reactant with Al or Zn, was found to raise the deposit steeply, to several layers. All four functionals put every checked deposition from a halide, a carbonyl or RuO4 too far uphill, by about half of its enthalpy's mean size, so a lack of growth, or etching, may be false even where they agree. This model missed our pass mark against published processes (70% of each outcome right, and temperatures within 50 K, better than guessing their median and 75% in order). So did an earlier version, whose cases guided its changes. It ran at its own doses, on flat faces, and is fitted to no case, but wasn't built blind to any. Growth counted, self-limited or not, at any temperature that the paper tried, unless one foreign solid stayed favoured. The figures are rev-vdW-DF2's. Its new cases are too few for a pass. Of 6 processes that grew the metal, it grew it in 3, but all of those are just old cases with one more dose. In 6 that grew an oxide or a nitride, it grew no metal, but nothing else either. For 7 precursors, its temperatures of decomposition were a mean 219 K from the published ones (42% of the absolute temperature; +162 K with its sign), or 120 K (23%; +40 K) if their carbon can become graphite, against 85 K for guessing their median. Many of the published ones are only upper bounds, and one is disputed. On the old cases, which are no test of the changes, it grew the metal in 19 of the 24 that did (RPBE in 4, and rev-vdW-DF2 in 2 if every adsorbate crowds every other), and wrongly in 3 of the 11 that didn't. It was off by 78 K (16%; +58 K) in 18 lowest reported temperatures of growth, against 47 K for guessing, and by 267 K (50%; +255 K) in 8 of decomposition, or 126 K (24%; +37 K) with graphite, against 86 K. Most of the processes that grew the metal burn the ligands of Ru, Rh or Ir, and none confirms the model's growth from a chloride, or of a silicide or an aluminide. The model also missed our pass mark on published processes for Co, Cu, Ni, Pt, W and four nitrides, with no silicide or aluminide among them. They were listed beforehand, but the model was then changed after runs on closely related cycles, and a few weren't calculated. In rev-vdW-DF2 it grew the metal in 13 of 15 that did (7 if every adsorbate crowds every other, and 4 in RPBE), though two of those were only a Cu precursor's own decomposition. The count stayed at 13 until more of nitrogen's steps were added, which made it 14, but that came after these results had been seen, so the gain is no test. It grew the metal in just 2 of 12 more that had been set aside as poorer tests. It grew a conducting nitride in 2 of 10 that did, and only from 450 °C. Of 28 that gave an oxide, another nitride or nothing, it wrongly grew the conductor in 11 (4 with that crowding), and nothing in 14. With O₂ or O₃ as the only co-reactant, all 12 processes of Co, Cu, Ni and W really gave oxides, but it gave the metal in 7. It was off by a mean 122 K (23% of the absolute temperature; +89 K with its sign) in 11 lowest reported temperatures of growth, most of all on the nitrides, against 79 K for guessing their median. In 11 temperatures of decomposition, many only bounds and none on Cu or Ni, it was off by 264 K (51%; +264 K), or 135 K (26%; +84 K) with graphite, against 66 K."], "members": [{"member": "Cu(P(CH3)3)(acac)", "note": "No temperature can be given in RPBE. Perhaps lower in rev-vdW-DF2, r²SCAN+rVV10 and optB88-vdW. The precursor's carbon has no sink in the model's main runs, so any that stays shuts the face, and limits the growth by assumption. A lack of deposition by the precursor alone, or a window's upper end, is therefore no sign that it's stable. In the other limit, if its carbon can also become graphite with no barrier, which may be too easy, the precursor alone first goes on depositing at 50 °C in rev-vdW-DF2.", "rev-vdW-DF2": 323.0, "r²SCAN+rVV10": 323.0, "optB88-vdW": 323.0}, {"member": "Cu(P(CH3)3)Cp", "note": "No temperature can be given in rev-vdW-DF2, r²SCAN+rVV10, optB88-vdW and RPBE. As the precursor lands, a ligand already lets go of much of its hold on the metal, so its binding includes that, and its first barriers aren't those of the whole molecule. Whether a search finds such a form is partly chance, and can make similar precursors' binding differ by over 2 eV. The precursor's carbon has no sink in the model's main runs, so any that stays shuts the face, and limits the growth by assumption. A lack of deposition by the precursor alone, or a window's upper end, is therefore no sign that it's stable. In the other limit, if its carbon can also become graphite with no barrier, which may be too easy, the precursor alone first goes on depositing at 400 °C in rev-vdW-DF2."}, {"member": "Cu(acac)2", "note": "No temperature can be given in RPBE. With shared crowding, none. As the precursor lands, a ligand already lets go of much of its hold on the metal, so its binding includes that, and its first barriers aren't those of the whole molecule. Whether a search finds such a form is partly chance, and can make similar precursors' binding differ by over 2 eV. The precursor's carbon has no sink in the model's main runs, so any that stays shuts the face, and limits the growth by assumption. A lack of deposition by the precursor alone, or a window's upper end, is therefore no sign that it's stable. In the other limit, if its carbon can also become graphite with no barrier, which may be too easy, the precursor alone first goes on depositing at 450 °C in rev-vdW-DF2.", "rev-vdW-DF2": 923.0, "r²SCAN+rVV10": 923.0, "optB88-vdW": 923.0}, {"member": "Cu(dmap)2", "note": "No temperature can be given in RPBE. Perhaps lower in rev-vdW-DF2, r²SCAN+rVV10 and optB88-vdW. Published ALD with this precursor runs at 80 to 175 °C, so any deposition by itself there, and the unlimited growth that follows from it, are probably false. As the precursor lands, a ligand already lets go of much of its hold on the metal, so its binding includes that, and its first barriers aren't those of the whole molecule. Whether a search finds such a form is partly chance, and can make similar precursors' binding differ by over 2 eV. The precursor's carbon has no sink in the model's main runs, so any that stays shuts the face, and limits the growth by assumption. A lack of deposition by the precursor alone, or a window's upper end, is therefore no sign that it's stable. In the other limit, if its carbon can also become graphite with no barrier, which may be too easy, the precursor alone first goes on depositing at 50 °C in rev-vdW-DF2.", "rev-vdW-DF2": 323.0, "r²SCAN+rVV10": 323.0, "optB88-vdW": 323.0}, {"member": "Cu(hfac)(cod)", "note": "No temperature can be given in RPBE. Perhaps lower in rev-vdW-DF2, r²SCAN+rVV10 and optB88-vdW. As the precursor lands, a ligand already lets go of much of its hold on the metal, so its binding includes that, and its first barriers aren't those of the whole molecule. Whether a search finds such a form is partly chance, and can make similar precursors' binding differ by over 2 eV. The precursor's carbon has no sink in the model's main runs, so any that stays shuts the face, and limits the growth by assumption. A lack of deposition by the precursor alone, or a window's upper end, is therefore no sign that it's stable. In the other limit, if its carbon can also become graphite with no barrier, which may be too easy, the precursor alone first goes on depositing at 50 °C in rev-vdW-DF2.", "rev-vdW-DF2": 323.0, "r²SCAN+rVV10": 323.0, "optB88-vdW": 323.0}, {"member": "Cu(hfac)(vtms)", "note": "No temperature can be given in rev-vdW-DF2, r²SCAN+rVV10, optB88-vdW and RPBE. The precursor's carbon has no sink in the model's main runs, so any that stays shuts the face, and limits the growth by assumption. A lack of deposition by the precursor alone, or a window's upper end, is therefore no sign that it's stable. Other residues, or fragments that don't reach bare C, can still shut the face, so that is no sign of stability either."}, {"member": "Cu(hfac)2", "note": "No temperature can be given in rev-vdW-DF2, r²SCAN+rVV10, optB88-vdW and RPBE. As the precursor lands, a ligand already lets go of much of its hold on the metal, so its binding includes that, and its first barriers aren't those of the whole molecule. Whether a search finds such a form is partly chance, and can make similar precursors' binding differ by over 2 eV. The precursor's carbon has no sink in the model's main runs, so any that stays shuts the face, and limits the growth by assumption. A lack of deposition by the precursor alone, or a window's upper end, is therefore no sign that it's stable. Other residues, or fragments that don't reach bare C, can still shut the face, so that is no sign of stability either."}, {"member": "[Cu(Me-amd)]2", "note": "As the precursor lands, a ligand already lets go of much of its hold on the metal, so its binding includes that, and its first barriers aren't those of the whole molecule. Whether a search finds such a form is partly chance, and can make similar precursors' binding differ by over 2 eV. The precursor's carbon has no sink in the model's main runs, so any that stays shuts the face, and limits the growth by assumption. A lack of deposition by the precursor alone, or a window's upper end, is therefore no sign that it's stable. In the other limit, if its carbon can also become graphite with no barrier, which may be too easy, the precursor alone first goes on depositing at 125 °C in rev-vdW-DF2.", "rev-vdW-DF2": 398.0, "r²SCAN+rVV10": 348.0, "optB88-vdW": 398.0, "RPBE": 698.0}, {"member": "[Cu(iPr-amd)]2", "note": "No temperature can be given in RPBE. Perhaps lower in rev-vdW-DF2, r²SCAN+rVV10 and optB88-vdW. As the precursor lands, a ligand already lets go of much of its hold on the metal, so its binding includes that, and its first barriers aren't those of the whole molecule. Whether a search finds such a form is partly chance, and can make similar precursors' binding differ by over 2 eV. The precursor's carbon has no sink in the model's main runs, so any that stays shuts the face, and limits the growth by assumption. A lack of deposition by the precursor alone, or a window's upper end, is therefore no sign that it's stable. In the other limit, if its carbon can also become graphite with no barrier, which may be too easy, the precursor alone first goes on depositing at 50 °C in rev-vdW-DF2.", "rev-vdW-DF2": 323.0, "r²SCAN+rVV10": 323.0, "optB88-vdW": 323.0}, {"member": "[CuCl]3", "note": "None up to 923 K in RPBE. For this halide the functionals may err downhill. rev-vdW-DF2's enthalpy of 1/4 [CuCl]4(g) → Cu(s) + 1/2 Cl2(g) at 25 °C is 0.72 eV, 28% under ωB97M-V's 1.00 (which uses the metal's measured sublimation), and optB88-vdW's is near it. So their growth, above all by the precursor alone, may be false or begin too cold. In rev-vdW-DF2 CuCl's dose is over 10,000 times its vapour pressure at 50 °C, so it would probably just condense there. The model doesn't let it, so any growth there may be false.", "rev-vdW-DF2": 773.0, "r²SCAN+rVV10": 798.0, "optB88-vdW": 798.0}, {"member": "[CuI]3", "note": "For this halide the functionals may err downhill. rev-vdW-DF2's enthalpy of 1/4 [CuI]4(g) → Cu(s) + 1/2 I2(g) at 25 °C is 0.16 eV, 62% under ωB97M-V's 0.42 (which uses the metal's measured sublimation), and optB88-vdW's is near it. So their growth, above all by the precursor alone, may be false or begin too cold. In rev-vdW-DF2 CuI's dose is over 10,000 times its vapour pressure at 50 to 175 °C, so it would probably just condense there. The model doesn't let it, so any growth there may be false.", "rev-vdW-DF2": 598.0, "optB88-vdW": 598.0, "RPBE": 548.0}]}, {"quantity": "the lowest temperature at which one dose of the precursor by itself leaves a C atom a nm² in broken ligands, in K", "methods_and_checks": ["The model has only the film's own surface and buries free carbon only where a quantity says so, so it can miss the decomposition that ends a real window. It assumes that by-products never return, so that an uphill cycle can run, that a dose of Si or B limits itself, and that just one layer of a compound film can react in a cycle, and mixes freely. It also assumes that H and a co-reactant's own species don't crowd the precursor's, though in DFT's layers they do. Many windows rest on that, so a note gives rev-vdW-DF2's value with shared crowding where it differs. Each cycle has its own list of steps, whose choice can change a carbon-bearing precursor's growth hundreds of times, and decide whether there is any. A full layer can jam, since a step's products need their whole size in it, which can give a false lack of growth. Growth can be very sensitive to those sizes: making one residue 7% smaller cut one cycle's a hundredfold, and giving fragments that differ only in H their own sizes, in place of one, moved some onsets by over 200 K, in several functionals alike. Growth counts as the film's where it's near its composition, the precursor doesn't go on depositing with its residues, and no one foreign solid stays favoured, with over one atom a nm² of its foreign elements on the face, through all the doses (in unlimited growth, the precursor's) of the last cycle, or of most of the last ones where they swing. One usually is after some dose, so a real film may be impure. Growth doesn't count as self-limited where a longer dose of the precursor, or of a co-reactant with Al or Zn, was found to raise the deposit steeply, to several layers. All four functionals put every checked deposition from a halide, a carbonyl or RuO4 too far uphill, by about half of its enthalpy's mean size, so a lack of growth, or etching, may be false even where they agree. This model missed our pass mark against published processes (70% of each outcome right, and temperatures within 50 K, better than guessing their median and 75% in order). So did an earlier version, whose cases guided its changes. It ran at its own doses, on flat faces, and is fitted to no case, but wasn't built blind to any. Growth counted, self-limited or not, at any temperature that the paper tried, unless one foreign solid stayed favoured. The figures are rev-vdW-DF2's. Its new cases are too few for a pass. Of 6 processes that grew the metal, it grew it in 3, but all of those are just old cases with one more dose. In 6 that grew an oxide or a nitride, it grew no metal, but nothing else either. For 7 precursors, its temperatures of decomposition were a mean 219 K from the published ones (42% of the absolute temperature; +162 K with its sign), or 120 K (23%; +40 K) if their carbon can become graphite, against 85 K for guessing their median. Many of the published ones are only upper bounds, and one is disputed. On the old cases, which are no test of the changes, it grew the metal in 19 of the 24 that did (RPBE in 4, and rev-vdW-DF2 in 2 if every adsorbate crowds every other), and wrongly in 3 of the 11 that didn't. It was off by 78 K (16%; +58 K) in 18 lowest reported temperatures of growth, against 47 K for guessing, and by 267 K (50%; +255 K) in 8 of decomposition, or 126 K (24%; +37 K) with graphite, against 86 K. Most of the processes that grew the metal burn the ligands of Ru, Rh or Ir, and none confirms the model's growth from a chloride, or of a silicide or an aluminide. The model also missed our pass mark on published processes for Co, Cu, Ni, Pt, W and four nitrides, with no silicide or aluminide among them. They were listed beforehand, but the model was then changed after runs on closely related cycles, and a few weren't calculated. In rev-vdW-DF2 it grew the metal in 13 of 15 that did (7 if every adsorbate crowds every other, and 4 in RPBE), though two of those were only a Cu precursor's own decomposition. The count stayed at 13 until more of nitrogen's steps were added, which made it 14, but that came after these results had been seen, so the gain is no test. It grew the metal in just 2 of 12 more that had been set aside as poorer tests. It grew a conducting nitride in 2 of 10 that did, and only from 450 °C. Of 28 that gave an oxide, another nitride or nothing, it wrongly grew the conductor in 11 (4 with that crowding), and nothing in 14. With O₂ or O₃ as the only co-reactant, all 12 processes of Co, Cu, Ni and W really gave oxides, but it gave the metal in 7. It was off by a mean 122 K (23% of the absolute temperature; +89 K with its sign) in 11 lowest reported temperatures of growth, most of all on the nitrides, against 79 K for guessing their median. In 11 temperatures of decomposition, many only bounds and none on Cu or Ni, it was off by 264 K (51%; +264 K), or 135 K (26%; +84 K) with graphite, against 66 K."], "members": [{"member": "Cu(P(CH3)3)(acac)", "note": "None up to 923 K in RPBE. Perhaps lower in r²SCAN+rVV10. The precursor's carbon has no sink in the model's main runs, so any that stays shuts the face, and limits the growth by assumption. A lack of deposition by the precursor alone, or a window's upper end, is therefore no sign that it's stable. In the other limit, if its carbon can also become graphite with no barrier, which may be too easy, the precursor alone first goes on depositing at 50 °C in rev-vdW-DF2.", "rev-vdW-DF2": 398.0, "r²SCAN+rVV10": 323.0, "optB88-vdW": 448.0}, {"member": "Cu(P(CH3)3)Cp", "note": "None up to 923 K in RPBE. As the precursor lands, a ligand already lets go of much of its hold on the metal, so its binding includes that, and its first barriers aren't those of the whole molecule. Whether a search finds such a form is partly chance, and can make similar precursors' binding differ by over 2 eV. The precursor's carbon has no sink in the model's main runs, so any that stays shuts the face, and limits the growth by assumption. A lack of deposition by the precursor alone, or a window's upper end, is therefore no sign that it's stable. In the other limit, if its carbon can also become graphite with no barrier, which may be too easy, the precursor alone first goes on depositing at 400 °C in rev-vdW-DF2.", "rev-vdW-DF2": 598.0, "r²SCAN+rVV10": 598.0}, {"member": "Cu(acac)2", "note": "None up to 923 K in RPBE. Perhaps lower in r²SCAN+rVV10. As the precursor lands, a ligand already lets go of much of its hold on the metal, so its binding includes that, and its first barriers aren't those of the whole molecule. Whether a search finds such a form is partly chance, and can make similar precursors' binding differ by over 2 eV. The precursor's carbon has no sink in the model's main runs, so any that stays shuts the face, and limits the growth by assumption. A lack of deposition by the precursor alone, or a window's upper end, is therefore no sign that it's stable. In the other limit, if its carbon can also become graphite with no barrier, which may be too easy, the precursor alone first goes on depositing at 450 °C in rev-vdW-DF2.", "rev-vdW-DF2": 398.0, "r²SCAN+rVV10": 323.0, "optB88-vdW": 448.0}, {"member": "Cu(dmap)2", "note": "None up to 923 K in rev-vdW-DF2, optB88-vdW and RPBE. Published ALD with this precursor runs at 80 to 175 °C, so any deposition by itself there, and the unlimited growth that follows from it, are probably false. As the precursor lands, a ligand already lets go of much of its hold on the metal, so its binding includes that, and its first barriers aren't those of the whole molecule. Whether a search finds such a form is partly chance, and can make similar precursors' binding differ by over 2 eV. The precursor's carbon has no sink in the model's main runs, so any that stays shuts the face, and limits the growth by assumption. A lack of deposition by the precursor alone, or a window's upper end, is therefore no sign that it's stable. In the other limit, if its carbon can also become graphite with no barrier, which may be too easy, the precursor alone first goes on depositing at 50 °C in rev-vdW-DF2.", "r²SCAN+rVV10": 698.0}, {"member": "Cu(hfac)(cod)", "note": "None up to 923 K in RPBE. As the precursor lands, a ligand already lets go of much of its hold on the metal, so its binding includes that, and its first barriers aren't those of the whole molecule. Whether a search finds such a form is partly chance, and can make similar precursors' binding differ by over 2 eV. The precursor's carbon has no sink in the model's main runs, so any that stays shuts the face, and limits the growth by assumption. A lack of deposition by the precursor alone, or a window's upper end, is therefore no sign that it's stable. In the other limit, if its carbon can also become graphite with no barrier, which may be too easy, the precursor alone first goes on depositing at 50 °C in rev-vdW-DF2.", "r²SCAN+rVV10": 348.0, "optB88-vdW": 398.0}, {"member": "Cu(hfac)(vtms)", "note": "None up to 923 K in RPBE. The precursor's carbon has no sink in the model's main runs, so any that stays shuts the face, and limits the growth by assumption. A lack of deposition by the precursor alone, or a window's upper end, is therefore no sign that it's stable. Other residues, or fragments that don't reach bare C, can still shut the face, so that is no sign of stability either.", "r²SCAN+rVV10": 348.0, "optB88-vdW": 398.0}, {"member": "Cu(hfac)2", "note": "None up to 923 K in RPBE. As the precursor lands, a ligand already lets go of much of its hold on the metal, so its binding includes that, and its first barriers aren't those of the whole molecule. Whether a search finds such a form is partly chance, and can make similar precursors' binding differ by over 2 eV. The precursor's carbon has no sink in the model's main runs, so any that stays shuts the face, and limits the growth by assumption. A lack of deposition by the precursor alone, or a window's upper end, is therefore no sign that it's stable. Other residues, or fragments that don't reach bare C, can still shut the face, so that is no sign of stability either.", "optB88-vdW": 398.0}, {"member": "[Cu(Me-amd)]2", "note": "None up to 923 K in RPBE. As the precursor lands, a ligand already lets go of much of its hold on the metal, so its binding includes that, and its first barriers aren't those of the whole molecule. Whether a search finds such a form is partly chance, and can make similar precursors' binding differ by over 2 eV. The precursor's carbon has no sink in the model's main runs, so any that stays shuts the face, and limits the growth by assumption. A lack of deposition by the precursor alone, or a window's upper end, is therefore no sign that it's stable. In the other limit, if its carbon can also become graphite with no barrier, which may be too easy, the precursor alone first goes on depositing at 125 °C in rev-vdW-DF2.", "rev-vdW-DF2": 398.0, "r²SCAN+rVV10": 423.0, "optB88-vdW": 698.0}, {"member": "[Cu(iPr-amd)]2", "note": "Perhaps lower in rev-vdW-DF2 and r²SCAN+rVV10. As the precursor lands, a ligand already lets go of much of its hold on the metal, so its binding includes that, and its first barriers aren't those of the whole molecule. Whether a search finds such a form is partly chance, and can make similar precursors' binding differ by over 2 eV. The precursor's carbon has no sink in the model's main runs, so any that stays shuts the face, and limits the growth by assumption. A lack of deposition by the precursor alone, or a window's upper end, is therefore no sign that it's stable. In the other limit, if its carbon can also become graphite with no barrier, which may be too easy, the precursor alone first goes on depositing at 50 °C in rev-vdW-DF2.", "rev-vdW-DF2": 323.0, "r²SCAN+rVV10": 323.0, "optB88-vdW": 348.0, "RPBE": 723.0}]}, {"quantity": "the lowest temperature at which the precursor by itself goes on depositing if its carbon can also become graphite with no barrier, in K", "methods_and_checks": ["The model has only the film's own surface and buries free carbon only where a quantity says so, so it can miss the decomposition that ends a real window. It assumes that by-products never return, so that an uphill cycle can run, that a dose of Si or B limits itself, and that just one layer of a compound film can react in a cycle, and mixes freely. It also assumes that H and a co-reactant's own species don't crowd the precursor's, though in DFT's layers they do. Many windows rest on that, so a note gives rev-vdW-DF2's value with shared crowding where it differs. Each cycle has its own list of steps, whose choice can change a carbon-bearing precursor's growth hundreds of times, and decide whether there is any. A full layer can jam, since a step's products need their whole size in it, which can give a false lack of growth. Growth can be very sensitive to those sizes: making one residue 7% smaller cut one cycle's a hundredfold, and giving fragments that differ only in H their own sizes, in place of one, moved some onsets by over 200 K, in several functionals alike. Growth counts as the film's where it's near its composition, the precursor doesn't go on depositing with its residues, and no one foreign solid stays favoured, with over one atom a nm² of its foreign elements on the face, through all the doses (in unlimited growth, the precursor's) of the last cycle, or of most of the last ones where they swing. One usually is after some dose, so a real film may be impure. Growth doesn't count as self-limited where a longer dose of the precursor, or of a co-reactant with Al or Zn, was found to raise the deposit steeply, to several layers. All four functionals put every checked deposition from a halide, a carbonyl or RuO4 too far uphill, by about half of its enthalpy's mean size, so a lack of growth, or etching, may be false even where they agree. This model missed our pass mark against published processes (70% of each outcome right, and temperatures within 50 K, better than guessing their median and 75% in order). So did an earlier version, whose cases guided its changes. It ran at its own doses, on flat faces, and is fitted to no case, but wasn't built blind to any. Growth counted, self-limited or not, at any temperature that the paper tried, unless one foreign solid stayed favoured. The figures are rev-vdW-DF2's. Its new cases are too few for a pass. Of 6 processes that grew the metal, it grew it in 3, but all of those are just old cases with one more dose. In 6 that grew an oxide or a nitride, it grew no metal, but nothing else either. For 7 precursors, its temperatures of decomposition were a mean 219 K from the published ones (42% of the absolute temperature; +162 K with its sign), or 120 K (23%; +40 K) if their carbon can become graphite, against 85 K for guessing their median. Many of the published ones are only upper bounds, and one is disputed. On the old cases, which are no test of the changes, it grew the metal in 19 of the 24 that did (RPBE in 4, and rev-vdW-DF2 in 2 if every adsorbate crowds every other), and wrongly in 3 of the 11 that didn't. It was off by 78 K (16%; +58 K) in 18 lowest reported temperatures of growth, against 47 K for guessing, and by 267 K (50%; +255 K) in 8 of decomposition, or 126 K (24%; +37 K) with graphite, against 86 K. Most of the processes that grew the metal burn the ligands of Ru, Rh or Ir, and none confirms the model's growth from a chloride, or of a silicide or an aluminide. The model also missed our pass mark on published processes for Co, Cu, Ni, Pt, W and four nitrides, with no silicide or aluminide among them. They were listed beforehand, but the model was then changed after runs on closely related cycles, and a few weren't calculated. In rev-vdW-DF2 it grew the metal in 13 of 15 that did (7 if every adsorbate crowds every other, and 4 in RPBE), though two of those were only a Cu precursor's own decomposition. The count stayed at 13 until more of nitrogen's steps were added, which made it 14, but that came after these results had been seen, so the gain is no test. It grew the metal in just 2 of 12 more that had been set aside as poorer tests. It grew a conducting nitride in 2 of 10 that did, and only from 450 °C. Of 28 that gave an oxide, another nitride or nothing, it wrongly grew the conductor in 11 (4 with that crowding), and nothing in 14. With O₂ or O₃ as the only co-reactant, all 12 processes of Co, Cu, Ni and W really gave oxides, but it gave the metal in 7. It was off by a mean 122 K (23% of the absolute temperature; +89 K with its sign) in 11 lowest reported temperatures of growth, most of all on the nitrides, against 79 K for guessing their median. In 11 temperatures of decomposition, many only bounds and none on Cu or Ni, it was off by 264 K (51%; +264 K), or 135 K (26%; +84 K) with graphite, against 66 K."], "members": [{"member": "Cu(P(CH3)3)(acac)", "note": "No temperature can be given in RPBE. Perhaps lower in rev-vdW-DF2, r²SCAN+rVV10 and optB88-vdW. The precursor's carbon has no sink in the model's main runs, so any that stays shuts the face, and limits the growth by assumption. A lack of deposition by the precursor alone, or a window's upper end, is therefore no sign that it's stable. In the other limit, if its carbon can also become graphite with no barrier, which may be too easy, the precursor alone first goes on depositing at 50 °C in rev-vdW-DF2.", "rev-vdW-DF2": 323.0, "r²SCAN+rVV10": 323.0, "optB88-vdW": 323.0}, {"member": "Cu(P(CH3)3)Cp", "note": "No temperature can be given in RPBE. With shared crowding, 698 K. As the precursor lands, a ligand already lets go of much of its hold on the metal, so its binding includes that, and its first barriers aren't those of the whole molecule. Whether a search finds such a form is partly chance, and can make similar precursors' binding differ by over 2 eV. The precursor's carbon has no sink in the model's main runs, so any that stays shuts the face, and limits the growth by assumption. A lack of deposition by the precursor alone, or a window's upper end, is therefore no sign that it's stable. In the other limit, if its carbon can also become graphite with no barrier, which may be too easy, the precursor alone first goes on depositing at 400 °C in rev-vdW-DF2."}, {"member": "Cu(acac)2", "note": "No temperature can be given in RPBE. With shared crowding, 748 K. As the precursor lands, a ligand already lets go of much of its hold on the metal, so its binding includes that, and its first barriers aren't those of the whole molecule. Whether a search finds such a form is partly chance, and can make similar precursors' binding differ by over 2 eV. The precursor's carbon has no sink in the model's main runs, so any that stays shuts the face, and limits the growth by assumption. A lack of deposition by the precursor alone, or a window's upper end, is therefore no sign that it's stable. In the other limit, if its carbon can also become graphite with no barrier, which may be too easy, the precursor alone first goes on depositing at 450 °C in rev-vdW-DF2.", "rev-vdW-DF2": 723.0, "r²SCAN+rVV10": 723.0, "optB88-vdW": 723.0}, {"member": "Cu(dmap)2", "note": "No temperature can be given in RPBE. Perhaps lower in rev-vdW-DF2, r²SCAN+rVV10 and optB88-vdW. Published ALD with this precursor runs at 80 to 175 °C, so any deposition by itself there, and the unlimited growth that follows from it, are probably false. As the precursor lands, a ligand already lets go of much of its hold on the metal, so its binding includes that, and its first barriers aren't those of the whole molecule. Whether a search finds such a form is partly chance, and can make similar precursors' binding differ by over 2 eV. The precursor's carbon has no sink in the model's main runs, so any that stays shuts the face, and limits the growth by assumption. A lack of deposition by the precursor alone, or a window's upper end, is therefore no sign that it's stable. In the other limit, if its carbon can also become graphite with no barrier, which may be too easy, the precursor alone first goes on depositing at 50 °C in rev-vdW-DF2.", "rev-vdW-DF2": 323.0, "r²SCAN+rVV10": 323.0, "optB88-vdW": 323.0}, {"member": "Cu(hfac)(cod)", "note": "No temperature can be given in RPBE. Perhaps lower in rev-vdW-DF2, r²SCAN+rVV10 and optB88-vdW. As the precursor lands, a ligand already lets go of much of its hold on the metal, so its binding includes that, and its first barriers aren't those of the whole molecule. Whether a search finds such a form is partly chance, and can make similar precursors' binding differ by over 2 eV. The precursor's carbon has no sink in the model's main runs, so any that stays shuts the face, and limits the growth by assumption. A lack of deposition by the precursor alone, or a window's upper end, is therefore no sign that it's stable. In the other limit, if its carbon can also become graphite with no barrier, which may be too easy, the precursor alone first goes on depositing at 50 °C in rev-vdW-DF2.", "rev-vdW-DF2": 323.0, "r²SCAN+rVV10": 323.0, "optB88-vdW": 323.0}, {"member": "Cu(hfac)(vtms)", "note": "No temperature can be given in rev-vdW-DF2, r²SCAN+rVV10, optB88-vdW and RPBE. The precursor's carbon has no sink in the model's main runs, so any that stays shuts the face, and limits the growth by assumption. A lack of deposition by the precursor alone, or a window's upper end, is therefore no sign that it's stable. Other residues, or fragments that don't reach bare C, can still shut the face, so that is no sign of stability either."}, {"member": "Cu(hfac)2", "note": "No temperature can be given in rev-vdW-DF2, r²SCAN+rVV10, optB88-vdW and RPBE. As the precursor lands, a ligand already lets go of much of its hold on the metal, so its binding includes that, and its first barriers aren't those of the whole molecule. Whether a search finds such a form is partly chance, and can make similar precursors' binding differ by over 2 eV. The precursor's carbon has no sink in the model's main runs, so any that stays shuts the face, and limits the growth by assumption. A lack of deposition by the precursor alone, or a window's upper end, is therefore no sign that it's stable. Other residues, or fragments that don't reach bare C, can still shut the face, so that is no sign of stability either."}, {"member": "[Cu(Me-amd)]2", "note": "As the precursor lands, a ligand already lets go of much of its hold on the metal, so its binding includes that, and its first barriers aren't those of the whole molecule. Whether a search finds such a form is partly chance, and can make similar precursors' binding differ by over 2 eV. The precursor's carbon has no sink in the model's main runs, so any that stays shuts the face, and limits the growth by assumption. A lack of deposition by the precursor alone, or a window's upper end, is therefore no sign that it's stable. In the other limit, if its carbon can also become graphite with no barrier, which may be too easy, the precursor alone first goes on depositing at 125 °C in rev-vdW-DF2.", "rev-vdW-DF2": 398.0, "r²SCAN+rVV10": 348.0, "optB88-vdW": 398.0, "RPBE": 698.0}, {"member": "[Cu(iPr-amd)]2", "note": "No temperature can be given in RPBE. Perhaps lower in rev-vdW-DF2, r²SCAN+rVV10 and optB88-vdW. As the precursor lands, a ligand already lets go of much of its hold on the metal, so its binding includes that, and its first barriers aren't those of the whole molecule. Whether a search finds such a form is partly chance, and can make similar precursors' binding differ by over 2 eV. The precursor's carbon has no sink in the model's main runs, so any that stays shuts the face, and limits the growth by assumption. A lack of deposition by the precursor alone, or a window's upper end, is therefore no sign that it's stable. In the other limit, if its carbon can also become graphite with no barrier, which may be too easy, the precursor alone first goes on depositing at 50 °C in rev-vdW-DF2.", "rev-vdW-DF2": 323.0, "r²SCAN+rVV10": 323.0, "optB88-vdW": 323.0}]}, {"quantity": "the width of the film's window of self-limited growth up to 400 °C, in K (25 for each temperature in it)", "methods_and_checks": ["The model has only the film's own surface and buries free carbon only where a quantity says so, so it can miss the decomposition that ends a real window. It assumes that by-products never return, so that an uphill cycle can run, that a dose of Si or B limits itself, and that just one layer of a compound film can react in a cycle, and mixes freely. It also assumes that H and a co-reactant's own species don't crowd the precursor's, though in DFT's layers they do. Many windows rest on that, so a note gives rev-vdW-DF2's value with shared crowding where it differs. Each cycle has its own list of steps, whose choice can change a carbon-bearing precursor's growth hundreds of times, and decide whether there is any. A full layer can jam, since a step's products need their whole size in it, which can give a false lack of growth. Growth can be very sensitive to those sizes: making one residue 7% smaller cut one cycle's a hundredfold, and giving fragments that differ only in H their own sizes, in place of one, moved some onsets by over 200 K, in several functionals alike. Growth counts as the film's where it's near its composition, the precursor doesn't go on depositing with its residues, and no one foreign solid stays favoured, with over one atom a nm² of its foreign elements on the face, through all the doses (in unlimited growth, the precursor's) of the last cycle, or of most of the last ones where they swing. One usually is after some dose, so a real film may be impure. Growth doesn't count as self-limited where a longer dose of the precursor, or of a co-reactant with Al or Zn, was found to raise the deposit steeply, to several layers. All four functionals put every checked deposition from a halide, a carbonyl or RuO4 too far uphill, by about half of its enthalpy's mean size, so a lack of growth, or etching, may be false even where they agree. This model missed our pass mark against published processes (70% of each outcome right, and temperatures within 50 K, better than guessing their median and 75% in order). So did an earlier version, whose cases guided its changes. It ran at its own doses, on flat faces, and is fitted to no case, but wasn't built blind to any. Growth counted, self-limited or not, at any temperature that the paper tried, unless one foreign solid stayed favoured. The figures are rev-vdW-DF2's. Its new cases are too few for a pass. Of 6 processes that grew the metal, it grew it in 3, but all of those are just old cases with one more dose. In 6 that grew an oxide or a nitride, it grew no metal, but nothing else either. For 7 precursors, its temperatures of decomposition were a mean 219 K from the published ones (42% of the absolute temperature; +162 K with its sign), or 120 K (23%; +40 K) if their carbon can become graphite, against 85 K for guessing their median. Many of the published ones are only upper bounds, and one is disputed. On the old cases, which are no test of the changes, it grew the metal in 19 of the 24 that did (RPBE in 4, and rev-vdW-DF2 in 2 if every adsorbate crowds every other), and wrongly in 3 of the 11 that didn't. It was off by 78 K (16%; +58 K) in 18 lowest reported temperatures of growth, against 47 K for guessing, and by 267 K (50%; +255 K) in 8 of decomposition, or 126 K (24%; +37 K) with graphite, against 86 K. Most of the processes that grew the metal burn the ligands of Ru, Rh or Ir, and none confirms the model's growth from a chloride, or of a silicide or an aluminide. The model also missed our pass mark on published processes for Co, Cu, Ni, Pt, W and four nitrides, with no silicide or aluminide among them. They were listed beforehand, but the model was then changed after runs on closely related cycles, and a few weren't calculated. In rev-vdW-DF2 it grew the metal in 13 of 15 that did (7 if every adsorbate crowds every other, and 4 in RPBE), though two of those were only a Cu precursor's own decomposition. The count stayed at 13 until more of nitrogen's steps were added, which made it 14, but that came after these results had been seen, so the gain is no test. It grew the metal in just 2 of 12 more that had been set aside as poorer tests. It grew a conducting nitride in 2 of 10 that did, and only from 450 °C. Of 28 that gave an oxide, another nitride or nothing, it wrongly grew the conductor in 11 (4 with that crowding), and nothing in 14. With O₂ or O₃ as the only co-reactant, all 12 processes of Co, Cu, Ni and W really gave oxides, but it gave the metal in 7. It was off by a mean 122 K (23% of the absolute temperature; +89 K with its sign) in 11 lowest reported temperatures of growth, most of all on the nitrides, against 79 K for guessing their median. In 11 temperatures of decomposition, many only bounds and none on Cu or Ni, it was off by 264 K (51%; +264 K), or 135 K (26%; +84 K) with graphite, against 66 K."], "members": [{"member": "Cu(P(CH3)3)(acac)", "note": "The precursor's carbon has no sink in the model's main runs, so any that stays shuts the face, and limits the growth by assumption. A lack of deposition by the precursor alone, or a window's upper end, is therefore no sign that it's stable. In the other limit, if its carbon can also become graphite with no barrier, which may be too easy, the precursor alone first goes on depositing at 50 °C in rev-vdW-DF2. Only thresholds tell the two apart, so it may still rise in step with the dose.", "rev-vdW-DF2": 0.0, "r²SCAN+rVV10": 0.0, "optB88-vdW": 0.0, "RPBE": 0.0}, {"member": "Cu(P(CH3)3)Cp", "note": "With shared crowding, 250 K. At 225 °C rev-vdW-DF2 favours solid C after Cu(P(CH3)3)Cp, by 1.22 eV an atom; and C after NH3, by 1.27 eV an atom. The model keeps such atoms on top, for another dose to remove, so a real film may be less pure, or that solid. As the precursor lands, a ligand already lets go of much of its hold on the metal, so its binding includes that, and its first barriers aren't those of the whole molecule. Whether a search finds such a form is partly chance, and can make similar precursors' binding differ by over 2 eV. The precursor's carbon has no sink in the model's main runs, so any that stays shuts the face, and limits the growth by assumption. A lack of deposition by the precursor alone, or a window's upper end, is therefore no sign that it's stable. In the other limit, if its carbon can also become graphite with no barrier, which may be too easy, the precursor alone first goes on depositing at 400 °C in rev-vdW-DF2.", "rev-vdW-DF2": 375.0, "r²SCAN+rVV10": 375.0, "optB88-vdW": 300.0, "RPBE": 0.0}, {"member": "Cu(acac)2", "note": "With shared crowding, 225 K. At 275 °C rev-vdW-DF2 favours solid C after NH3, by 1.15 eV an atom. The model keeps such atoms on top, for another dose to remove, so a real film may be less pure, or that solid. As the precursor lands, a ligand already lets go of much of its hold on the metal, so its binding includes that, and its first barriers aren't those of the whole molecule. Whether a search finds such a form is partly chance, and can make similar precursors' binding differ by over 2 eV. The precursor's carbon has no sink in the model's main runs, so any that stays shuts the face, and limits the growth by assumption. A lack of deposition by the precursor alone, or a window's upper end, is therefore no sign that it's stable. In the other limit, if its carbon can also become graphite with no barrier, which may be too easy, the precursor alone first goes on depositing at 450 °C in rev-vdW-DF2.", "rev-vdW-DF2": 300.0, "r²SCAN+rVV10": 350.0, "optB88-vdW": 225.0, "RPBE": 0.0}, {"member": "Cu(dmap)2", "note": "Published ALD with this precursor runs at 80 to 175 °C, so any deposition by itself there, and the unlimited growth that follows from it, are probably false. As the precursor lands, a ligand already lets go of much of its hold on the metal, so its binding includes that, and its first barriers aren't those of the whole molecule. Whether a search finds such a form is partly chance, and can make similar precursors' binding differ by over 2 eV. The precursor's carbon has no sink in the model's main runs, so any that stays shuts the face, and limits the growth by assumption. A lack of deposition by the precursor alone, or a window's upper end, is therefore no sign that it's stable. In the other limit, if its carbon can also become graphite with no barrier, which may be too easy, the precursor alone first goes on depositing at 50 °C in rev-vdW-DF2.", "rev-vdW-DF2": 0.0, "r²SCAN+rVV10": 0.0, "optB88-vdW": 0.0, "RPBE": 0.0}, {"member": "Cu(hfac)(cod)", "note": "With shared crowding, 25 K. As the precursor lands, a ligand already lets go of much of its hold on the metal, so its binding includes that, and its first barriers aren't those of the whole molecule. Whether a search finds such a form is partly chance, and can make similar precursors' binding differ by over 2 eV. The precursor's carbon has no sink in the model's main runs, so any that stays shuts the face, and limits the growth by assumption. A lack of deposition by the precursor alone, or a window's upper end, is therefore no sign that it's stable. In the other limit, if its carbon can also become graphite with no barrier, which may be too easy, the precursor alone first goes on depositing at 50 °C in rev-vdW-DF2. Only thresholds tell the two apart, so it may still rise in step with the dose. ", "rev-vdW-DF2": 0.0, "optB88-vdW": 0.0, "RPBE": 0.0}, {"member": "Cu(hfac)(vtms)", "note": "The precursor's carbon has no sink in the model's main runs, so any that stays shuts the face, and limits the growth by assumption. A lack of deposition by the precursor alone, or a window's upper end, is therefore no sign that it's stable. Other residues, or fragments that don't reach bare C, can still shut the face, so that is no sign of stability either. ", "optB88-vdW": 0.0, "RPBE": 0.0}, {"member": "Cu(hfac)2", "note": "As the precursor lands, a ligand already lets go of much of its hold on the metal, so its binding includes that, and its first barriers aren't those of the whole molecule. Whether a search finds such a form is partly chance, and can make similar precursors' binding differ by over 2 eV. The precursor's carbon has no sink in the model's main runs, so any that stays shuts the face, and limits the growth by assumption. A lack of deposition by the precursor alone, or a window's upper end, is therefore no sign that it's stable. Other residues, or fragments that don't reach bare C, can still shut the face, so that is no sign of stability either. ", "optB88-vdW": 0.0, "RPBE": 0.0}, {"member": "[Cu(Me-amd)]2", "note": "As the precursor lands, a ligand already lets go of much of its hold on the metal, so its binding includes that, and its first barriers aren't those of the whole molecule. Whether a search finds such a form is partly chance, and can make similar precursors' binding differ by over 2 eV. The precursor's carbon has no sink in the model's main runs, so any that stays shuts the face, and limits the growth by assumption. A lack of deposition by the precursor alone, or a window's upper end, is therefore no sign that it's stable. In the other limit, if its carbon can also become graphite with no barrier, which may be too easy, the precursor alone first goes on depositing at 125 °C in rev-vdW-DF2.", "optB88-vdW": 0.0, "RPBE": 0.0}, {"member": "[Cu(iPr-amd)]2", "note": "As the precursor lands, a ligand already lets go of much of its hold on the metal, so its binding includes that, and its first barriers aren't those of the whole molecule. Whether a search finds such a form is partly chance, and can make similar precursors' binding differ by over 2 eV. The precursor's carbon has no sink in the model's main runs, so any that stays shuts the face, and limits the growth by assumption. A lack of deposition by the precursor alone, or a window's upper end, is therefore no sign that it's stable. In the other limit, if its carbon can also become graphite with no barrier, which may be too easy, the precursor alone first goes on depositing at 50 °C in rev-vdW-DF2.", "rev-vdW-DF2": 0.0, "r²SCAN+rVV10": 0.0, "optB88-vdW": 0.0, "RPBE": 0.0}, {"member": "[CuCl]3", "note": "With shared crowding, 225 K. For this halide the functionals may err downhill. rev-vdW-DF2's enthalpy of 1/4 [CuCl]4(g) → Cu(s) + 1/2 Cl2(g) at 25 °C is 0.72 eV, 28% under ωB97M-V's 1.00 (which uses the metal's measured sublimation), and optB88-vdW's is near it. So their growth, above all by the precursor alone, may be false or begin too cold. In rev-vdW-DF2 CuCl's dose is over 10,000 times its vapour pressure at 50 °C, so it would probably just condense there. The model doesn't let it, so any growth there may be false.", "rev-vdW-DF2": 275.0, "r²SCAN+rVV10": 250.0, "optB88-vdW": 275.0, "RPBE": 150.0}, {"member": "[CuI]3", "note": "With shared crowding, 0 K. For this halide the functionals may err downhill. rev-vdW-DF2's enthalpy of 1/4 [CuI]4(g) → Cu(s) + 1/2 I2(g) at 25 °C is 0.16 eV, 62% under ωB97M-V's 0.42 (which uses the metal's measured sublimation), and optB88-vdW's is near it. So their growth, above all by the precursor alone, may be false or begin too cold. In rev-vdW-DF2 CuI's dose is over 10,000 times its vapour pressure at 50 to 175 °C, so it would probably just condense there. The model doesn't let it, so any growth there may be false.", "RPBE": 0.0}]}]}